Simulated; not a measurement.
{"formula": "Ba5In2P6", "space_group": "Pbam", "property": "band gap", "method": {"name": "HSE06, without phonons or spin–orbit coupling, but for the values that name the coupling", "program": "dft", "known_error": "In our tests on 27 semiconductors to which it gave under 1 eV, HSE06 missed the measured gap by 0.2 eV on average."}, "notes": ["HSE06's band edges were sought on its k-mesh, at points where the ground state's bands lie at or near their edges, and where its own levels pointed to a narrower gap. So a place that symmetry doesn't fix is usually taken from those bands, and is only rough.", "Coordinates of k are in the reciprocal axes of the conventional cell."], "structure": {"cell": {"a": 12.493, "b": 14.143, "c": 4.399}, "sites": [["Ba", "2a", 0, 0, 0], ["Ba", "4g", 0.0818, 0.2588, 0], ["Ba", "4g", 0.1766, 0.5121, 0], ["In", "4h", 0.1773, 0.7132, 0.5], ["P", "4g", 0.1622, 0.8121, 0], ["P", "4h", 0.0088, 0.4208, 0.5], ["P", "4h", 0.158, 0.1041, 0.5]], "relaxed_in": "r²SCAN+rVV10", "starting_structure": "a guess, made by putting other elements into another crystal's structure, and relaxing or resizing it with learned potentials"}, "values": {"band_gap_eV": 0.71, "gap_type": "direct", "valence_top_at": "near k = (0, 0.37, 0)", "conduction_bottom_at": "near k = (0, 0.37, 0)", "least_direct_gap_eV": 0.71, "band_gap_with_spin_orbit_eV": 0.71}, "ground_state": {"method": "r²SCAN+rVV10", "program": "dft", "energy_above_hull_meV_per_atom": 17, "band_gap_eV": 0.32, "magnetic_order": "none"}, "notes_on_the_results": {"notes": ["Spin–orbit coupling doesn't change the gap in r²SCAN on this structure, and so is taken not to change HSE06's."]}, "run_times": {"this_property": ["HSE06 single point with band energies (26 atoms, 12 k-points, bands at 8 k-points): 41 s on 32 vCPUs (AMD EPYC).", "r²SCAN single point (26 atoms, 12 k-points): 19 s on 4 vCPUs (AMD EPYC).", "r²SCAN single point (26 atoms, 48 k-points): 16 s on 16 vCPUs (Intel Xeon).", "r²SCAN single point with band energies, 3 runs (26 atoms, 32 k-points): from 12 s (bands at 7 k-points) to 29 s (bands at 70 k-points) on 16 vCPUs (AMD EPYC), summing to 58 s.", "r²SCAN+SOC single point with band energies (26 atoms, 20 k-points, with a search for the band edges over many further k-points): 47 s on 16 vCPUs (AMD EPYC).", "Together these used 55 vCPU-minutes.", "Of these, the runs added for a study of the band edges with spin–orbit coupling (methods run: r²SCAN, r²SCAN+SOC) used 34 vCPU-minutes.", "A calculation may also rest on runs that weren't added for it."]}}